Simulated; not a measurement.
{"property": "local vibrational modes of a defect", "host": "hafnon, HfSiO₄", "formula": "HfSiO4", "defect": "F on a site of O paired with a vacancy of Si", "symbol": "F_O–v_Si", "charge": "-3", "space_group_of_the_host": "I4_1/amd", "series": ["Local modes of F on a site of O paired with another defect, in hafnon, HfSiO₄", "Local modes of F_O–v_Si in hafnon, HfSiO₄, by charge", "Local modes of F_O–v_Si(-3) across hosts"], "method": "Every value is calculated by DFT, and not measured, in the plane-wave PAW program VASP 6.6.1, and is in the meta-GGA r²SCAN unless it's under another method's name. The cell has 96 sites, on the lattice of r²SCAN in our DFT code, with one mean-value k-point, a cutoff of 500 eV and the PAW files F_GW_new, Hf_sv_GW, O_GW_new and Si. Its charge has a uniform background, and its forces no correction for that. Each run began with a rough one in PBEsol, from neutral atoms, whose mismatch in charge can set off a BRMIX warning there. The form and spin that it starts from were the lowest at this charge in HSE06, in a search of many sites, shapes and spins in our DFT code, on an earlier build, in which this charge is stable for some Fermi levels. That leaves out states whose carrier spreads into the host's bands. Such a search misses a lower form in about 4% of cases. r²SCAN relaxed that start, and moved the light atom (F#1) by ±0.02 Å along three axes. The other force constants began as the perfect supercell's in r²SCAN, with guessed springs for new bonds. Those that a local mode needs were then calculated, by further moves along it, until at least 95% of it lay along calculated moves. That analysis is by our own code. To compare methods, the screened hybrid HSE06 and the GGAs PBEsol and RPBE were each set to relax the defect in that cell, and to move one light atom there along its stiffest axis. All keep that one lattice. Each method's own would change its values. There is no dispersion term, spin–orbit coupling, temperature or zero-point expansion of the lattice.", "lab_check": "For modes of heavier atoms, r²SCAN passed a check against 45 measured lines in semiconductors, with none in an oxide. It found no mode for one. Its harmonic values of the rest were 2.0% off on average and 9% at worst, and its changes between defects in one host were 8% off, with the right sign in 269 of the 270 that were over 3%. HSE06 was about 2% off, and PBEsol and RPBE 3 to 4% too low. Over both H and heavier atoms, 45 isotope shifts were 4.6% off. Most of the measured lines were read in abstracts, reviews and tables, and no mode in a gap of the host's bands was among them.", "known_error": "In 95 defects in oxides, nitrides and other crystals with wide gaps, a cell of about twice this size changed local modes by 0.5% on average and 2.6% at most, but for one that relaxed otherwise. A 2×2×2 k-mesh changed those of about 120 defects by 0.2% on average and 3% at most. Harder PAW files at 950 eV changed 115 defects' modes by 0.5% on average and 7% at most. Moving every atom changed three defects' by at most 0.2%. A mode near a band's edge can count as local in one cell and not in another, and one can be missed if it's weakly localised, above all in a gap, or if it lies mostly on a displaced neighbour. Under 1,000 cm⁻¹ HSE06's values, which come from its forces, are now and then rough. ", "definitions": "A local mode here lies outside the perfect crystal's phonon bands (over 1% above their top, or in a gap and 2.5% clear of them), and has at least 30% of its kinetic energy on the light atoms and their neighbours. The defect's other atoms may have modes of their own, which are given apart, and only where they were calculated and lie over 2% above the bands. The point group is that of the atoms within about 3 Å of the defect, to 0.05 Å. Modes that it makes degenerate are given as one, at their mean, since the cell's shape and its k-points can split them, and can lower the point group too. Wavenumbers are harmonic unless they're called anharmonic, and are for each element's commonest isotope. Whether a mode shows in infrared absorption or Raman scattering isn't calculated. A light atom's force constants and own wavenumbers are with every other atom held, along its three principal axes, and aren't lines of a spectrum. Its quartiles are those of the wavenumbers among which its kinetic energy along that axis is shared once all atoms move. Inside the host's bands these are rough, since they rest mostly on the perfect crystal's force constants, and are no sharp lines. A small v is a vacancy.", "structure_in_r²SCAN": {"shape": "One F lies on a 3-fold site of O, with 2 Hf at 2.03 to 2.22 Å and 2 O at 2.38 to 2.57 Å. A 4-fold site of Si is empty, 1.75 Å from the F.", "point_group": "Cs", "atoms_Å": {"F#1": "0.000 0.000 0.000", "Hf#2": "-0.001 1.993 0.378", "Hf#3": "-0.001 -1.406 1.720", "O#4": "-0.001 0.757 2.253"}, "largest_force_left_eV/Å": 0.007}, "electrons_in_r²SCAN": {"net_spin_μB": 0, "least_gap_within_one_spin_at_the_k_point_eV": 4.9, "energies_of_other_net_spins_above_it_unrelaxed_eV": {"2 μB": 5.38}}, "top_of_the_host's_phonon_bands_in_r²SCAN": "1117 cm⁻¹, from the force constants of a perfect cell of 180 sites. Those lack the long-range field of the longest longitudinal optical waves, which may lie higher, or in a gap. Without that field a gap among the optical bands can also close, and a mode in it then isn't listed.", "local_modes": "In r²SCAN none was found about F#1, whose motion is shared among the host's own modes, or only weakly localised.", "light_atoms_in_r²SCAN": [{"atom": "F#1", "neighbours_Å": {"Hf#2": 2.028, "Hf#3": 2.221, "O#4": 2.377}, "principal_axes": [{"axis": "0.00 0.93 0.37", "force_constant_eV/Å²": 17.1, "own_wavenumber_cm⁻¹": 494, "quartiles_cm⁻¹": [450, 500, 550]}, {"axis": "0.01 0.37 -0.93", "force_constant_eV/Å²": 8.43, "own_wavenumber_cm⁻¹": 347, "quartiles_cm⁻¹": [310, 330, 360]}, {"axis": "1.00 0.00 0.01", "force_constant_eV/Å²": 2.46, "own_wavenumber_cm⁻¹": 188, "quartiles_cm⁻¹": [160, 160, 190]}]}], "own_wavenumber_of_F#1_along_its_stiffest_axis": {"by_method_cm⁻¹": {"r²SCAN": 494, "HSE06": 487, "PBEsol": 483, "RPBE": 491}, "methods'_range_as_%_of_their_mean": 2.4}, "bonds_by_method_Å": {"F#1–Hf#2": {"r²SCAN": 2.028, "HSE06": 2.026, "PBEsol": 2.029, "RPBE": 2.036}}, "host_crystal": {"primitive_cell_Å": ["3.2906 3.2906 2.9854", "-3.2906 -3.2906 2.9854", "3.2906 -3.2906 -2.9854"], "supercell_matrices": {"96 sites": [[-2, 0, 0], [0, 0, -2], [-2, -2, -2]]}}, "run_times": ["r²SCAN relaxation, force constants and local modes, in VASP, in the small cell (95 atoms): 1,327 s on 16 vCPUs (AMD EPYC).", "HSE06 relaxation and displacements, in VASP, in the small cell (95 atoms): 3,801 s on 32 vCPUs (AMD EPYC).", "PBEsol relaxation and displacements, in VASP, in the small cell (95 atoms): 941 s on 16 vCPUs (Intel Xeon).", "RPBE relaxation and displacements, in VASP, in the small cell (95 atoms): 1,398 s on 16 vCPUs (AMD EPYC).", "r²SCAN single point at another spin, in VASP, in the small cell (95 atoms): 625 s on 16 vCPUs (AMD EPYC)."]}